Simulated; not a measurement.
{"formula": "La2NiGa6", "space_group": "Fm-3m", "property": "orbital make-up of the electronic states", "method": {"name": "r²SCAN, with Löwdin's projections of the states", "program": "our DFT code", "known_error": "In our tests on 61 crystals, our DFT code and VASP agreed within 0.05 eV on a centre and 1 point on a share nine times in ten, but another choice of orbitals often changes a share by 10 to 60% of itself, and typically moves a centre by 0.1 eV, or by 0.3 for an early metal's d and 0.7 for a metal's p."}, "notes": ["Our DFT code projects the states on free atoms' orbitals, made orthogonal by Löwdin's method, and our own script averages over energy, so counts and shares are approximate.", "A shell's centre is the mean energy of the middle 80% of its filled states, over all its element's atoms, and its marks are the means around their 10% and 90% points. Its count includes its share of the bonds, so a formally empty shell has one too.", "Energies are from the Fermi level, and states are counted down to −12 eV, or −17 for La 5d, Ga 4s and Ga 4p. A shell may have gaps between its marks, so its centre is a mean and needn't be a level. Weight in a distant band can pull a mark far out, and the centre too.", "Densities of states are of both spins, and are converged to about 5%, except beside narrow peaks and in dips. Those at the Fermi level are averaged over about 0.1 eV, so beside a steep edge they take in its tail.", "The rest of the states lies in shells that aren't named, such as most elements' outer s, or in no orbital, as between the atoms. Most metals' empty p shells aren't projected on, so their neighbours' counts and shares take in part of that weight.", "The d shell of La is wide enough to take in part of the neighbours' states, so its weight in the filled states and at the Fermi level can be too high.", "The f shell of La is empty in the free atom, so its count is mixed in from other states, and its weight in the filled states and at the Fermi level depends much on the projection."], "structure": {"cell": {"a": 8.909}, "sites": [["La", "8c", 0.25, 0.25, 0.25], ["Ni", "4a", 0, 0, 0], ["Ga", "24e", 0.2812, 0, 0]], "relaxed_in": "r²SCAN", "starting_structure": "a guess, made by putting other elements into a known structure and scaling its cell"}, "values": {"filled_shells": {"La 5d": {"electrons_per_atom": 2.4, "centre_eV": -2.6, "lower_mark_eV": -6.7, "upper_mark_eV": -0.5}, "La 4f": {"electrons_per_atom": 0.2, "centre_eV": -1.59, "lower_mark_eV": -4.9, "upper_mark_eV": -0.2}, "Ni 3d": {"electrons_per_atom": 8.8, "centre_eV": -2.04, "lower_mark_eV": -2.9, "upper_mark_eV": -1.0}, "Ga 4s": {"electrons_per_atom": 1.1, "centre_eV": -6.1, "lower_mark_eV": -9.3, "upper_mark_eV": -3.1}, "Ga 4p": {"electrons_per_atom": 2.0, "centre_eV": -2.98, "lower_mark_eV": -7.9, "upper_mark_eV": -0.8}}, "states_at_the_fermi_level_per_eV_per_atom": 0.34, "mean_states_per_eV_per_atom_in_ranges_from_the_fermi_level": {"−1.5 to 0 eV": 0.6, "−0.3 to 0 eV": 0.34, "0 to 0.3 eV": 0.29, "0 to 1.5 eV": 0.42}, "shares_at_the_fermi_level_percent": {"Ga 4p": 36, "La 5d": 30, "Ni 3d": 14, "Ga 4s": 10, "La 4f": 7, "the rest": 4}, "states_at_the_fermi_level_per_eV_per_atom_of_its_element": {"La 5d": 0.46, "La 4f": 0.1, "Ni 3d": 0.44, "Ga 4s": 0.052, "Ga 4p": 0.18}}, "ground_state": {"method": "r²SCAN", "program": "our DFT code", "energy_above_hull_meV_per_atom": 75, "magnetic_order": "none"}, "notes_on_the_results": {"notes": ["Within 1.5 eV of the Fermi level the density of states, per eV and atom and averaged over about 0.1 eV, is highest (1.16) at −1.25 eV. It stays above half of that from −1.43 to −0.73 eV. Within 1.5 eV of the Fermi level it is lowest (0.27) at −0.30 eV."]}, "run_times": {"this_property": ["Our DFT code, r²SCAN single point with density of states (9 atoms, 7×7×7 k-mesh, 13×13×13 k-mesh for the density of states): 27 s on 4 vCPUs (AMD EPYC)."]}}